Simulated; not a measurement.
{"property": "ideal tensile strength", "host": "HfS2", "host_structure": "1T", "load": "tension along [2 -1 -1 0]", "series": ["Ideal strengths of 1T-HfS2", "The ideal strength of 1T crystals in tension along [2 -1 -1 0]"], "definition": "The crystal is stretched along [2 -1 -1 0], which is z, with its atoms and the other five stresses relaxed. The x axis is along [0 1 -1 0]. The ideal strength is the first peak of the true stress against the engineering strain, along a path that keeps the cell's periodicity and the symmetry that the load leaves. It is an upper bound for a crystal with no defects, and real ones usually fail far below it.", "method": "r²SCAN+rVV10, rev-vdW-DF2 and optB88-vdW each relaxed the crystal and followed its own path, in VASP 6.6.1 (a patched build), in a cell of 3 atoms with 1,944 k-points and Gaussian smearing of 0.1 eV. All values are from plane waves to 600 eV and the PAW datasets Hf_sv_GW and S_h. Stresses were corrected for the basis's Pulay stress. An optimiser of ours relaxed whatever the load's symmetry leaves free, until what was left should change the stress by about 1% or 0.02 GPa, though a point, even the peak, can be some 6% high where the crystal is about to give way. The highest point was then nudged, within that symmetry, and relaxed again more tightly. A fall of under 2% or 0.03 GPa isn't counted as a peak. The peak is the highest calculated point, so its strain can be off by half a step, and its stress can be about 2% low. HSE06 is a single point at r²SCAN+rVV10's peak, on 144 k-points. Its stress is the slope of its energy along that path, with r²SCAN+rVV10's change to the finer mesh added, so it only estimates its own peak. It has no dispersion. The runs had no spin, and at the highest stress a start from parallel moments found no lower state. r²SCAN+rVV10's path was tested near its highest stress, and further back if it was unstable there. The test took the phonons by finite displacements (Phonopy), at the 12 wavevectors of a supercell of 36 atoms with 24 k-points, and long waves in every direction from the elastic constants under that stress. It misses instabilities at other wavevectors, and any that has healed by that strain. Wavevectors are in the conventional cell's reciprocal vectors. A long wave's stiffness isn't given where a phonon at Γ is imaginary. Gaps are those on the k-mesh. There is no spin–orbit coupling, zero-point motion or temperature.", "known_errors": "On the cases calculated so far, the main method missed its check against published measurements, most of them taken from abstracts or at second hand: the limit in tension should be at least the strength of the best whiskers, nanowires and sheets, and was 2.4 times that at the median of 31 axes. But it was over 10% below in 5, mostly fcc metals along [1 1 0], whose measurements are themselves doubtful. Over all, the order was right in 84% of the pairs whose measurements differ by over 30%. In a sample of cases, a finer k-mesh with less smearing moved most peaks by under 1%, but several metals' by up to 7%. Where a curve pauses, the mesh can also decide whether that pause counts as the first peak, and so change the value severalfold. Single points in a second code, our DFT code, on the same structures gave most peak stresses within 2%, and all over 1 GPa within 6%. Where PBEsol's peak was estimated in the same way as HSE06's, as a test, it missed that functional's own by 1% at the median, but by over 10% in a few cases. ", "peak_stress_GPa": {"r2SCAN+rVV10": 20.4, "rev-vdW-DF2": 18.2, "optB88-vdW": 18.6, "HSE06": 24.2}, "agreement": "The methods span 6 GPa, or 29% of their mean size.", "strain_at_the_peak_percent": {"r2SCAN+rVV10": 25.0, "rev-vdW-DF2": 23.8, "optB88-vdW": 24.6}, "how_the_path_ends": {"r2SCAN+rVV10, rev-vdW-DF2 and optB88-vdW": "The stress passes through a smooth peak."}, "earlier_instability": "In r²SCAN+rVV10 the path becomes unstable at about 14.5% strain and 14.9 GPa, which is 73% of its highest stress, by a soft phonon at Γ. Beyond that the crystal would leave this path. It may fail there, or turn into a less symmetric form that carries more, which wasn't followed.", "peak_stress_over_modulus_under_this_load_r2SCAN+rVV10": 0.14, "unstrained_crystal": {"space_group": "P-3m1 (164)", "conventional_cell_to_which_the_indices_refer": {"r2SCAN+rVV10": {"a_ang": 3.628, "c_ang": 5.874, "gamma": 120.0}, "rev-vdW-DF2": {"a_ang": 3.619, "c_ang": 5.846, "gamma": 120.0}, "optB88-vdW": {"a_ang": 3.64, "c_ang": 5.887, "gamma": 120.0}}, "modulus_under_this_load_from_the_elastic_constants_r2SCAN+rVV10_GPa": 146, "the_same_from_a_parabola_through_the_path's_first_three_points_r2SCAN+rVV10_GPa": 145, "structure_r2SCAN+rVV10": {"cell_ang": [[0.0, 0.0, 3.628], [3.142, 0.0, -1.814], [0.0, 5.874, 0.0]], "atoms_ang": ["Hf 0.000 0.000 0.000", "S 2.095 1.437 0.000", "S 1.047 4.437 1.814"]}}, "path_r2SCAN+rVV10": {"columns": ["strain_percent", "stress_GPa", "energy_meV_per_atom", "volume_change_percent", "strain_along_x_percent", "strain_along_y_percent", "the_Hf–S_bond_that_stretches_most_ang", "space_between_layers_ang", "gap_eV"], "rows": ["0.0 | 0.0 | 0.0 | 0.0 | 0.0 | 0.0 | 2.54 | 3.0 | 1.32", "1.0 | 1.42 | 1.0 | 0.6 | -0.2 | -0.2 | 2.546 | 3.001 | 1.33", "2.5 | 3.42 | 6.0 | 1.5 | -0.5 | -0.5 | 2.556 | 3.004 | 1.34", "5.0 | 6.41 | 23.0 | 2.9 | -1.0 | -1.0 | 2.573 | 3.007 | 1.34", "7.5 | 9.04 | 49.2 | 4.2 | -1.5 | -1.6 | 2.592 | 3.005 | 1.32", "10.0 | 11.4 | 83.5 | 5.3 | -2.1 | -2.2 | 2.611 | 2.995 | 1.25", "12.5 | 13.4 | 124.6 | 6.1 | -2.7 | -3.0 | 2.632 | 2.974 | 1.13", "15.0 | 15.3 | 171.4 | 6.7 | -3.3 | -3.9 | 2.655 | 2.941 | 0.99", "17.5 | 16.9 | 223.0 | 6.9 | -4.0 | -4.9 | 2.678 | 2.895 | 0.83", "20.0 | 18.4 | 278.4 | 6.8 | -4.6 | -6.1 | 2.703 | 2.831 | 0.65", "22.5 | 19.6 | 336.5 | 6.1 | -5.3 | -7.6 | 2.729 | 2.742 | 0.46", "23.8 | 20.1 | 366.1 | 4.9 | -5.5 | -9.4 | 2.741 | 2.654 | 0.33", "25.0 | 20.4 | 395.8 | 3.2 | -5.8 | -11.4 | 2.752 | 2.546 | 0.19", "25.6 | 20.2 | 410.3 | 1.9 | -5.7 | -12.9 | 2.756 | 2.47 | 0.11"]}, "tests_of_stability_r2SCAN+rVV10": {"columns": ["strain_percent", "lowest_phonon", "stiffness_of_the_softest_long_wave_GPa"], "rows": ["10.0 | 1.34 THz at q = (0.333, -0.167, 0) | 6.4", "12.5 | 1.20 THz at q = (0.5, 0, 0.5) | 5.6", "15.0 | 1.04i THz at Γ | –", "22.5 | 3.91i THz at Γ | –"]}, "path_rev-vdW-DF2_strain_percent_and_stress_GPa": "0.0 0.0; 1.0 1.32; 2.5 3.17; 5.0 5.95; 7.5 8.39; 10.0 10.5; 12.5 12.5; 15.0 14.2; 17.5 15.8; 20.0 17.1; 22.5 18.1; 23.8 18.2; 24.4 18.2; 25.0 17.3", "path_optB88-vdW_strain_percent_and_stress_GPa": "0.0 0.0; 1.0 1.3; 2.5 3.14; 5.0 5.87; 7.5 8.33; 10.0 10.5; 12.5 12.4; 15.0 14.1; 17.5 15.7; 20.0 17.0; 22.5 18.1; 23.8 18.5; 24.6 18.6; 25.0 18.4; 25.6 18.2", "at_the_highest_stress_r2SCAN+rVV10": {"space_group": "C2/m (12)", "stresses_xx_yy_zz_yz_xz_xy_GPa_tension_positive": [0.0, 0.01, 20.4, 0.0, 0.0, 0.03], "bonds_in_the_cell_with_their_lengths_unstrained_and_here_ang": ["4 Hf–S: 2.54 to 2.75", "2 Hf–S: 2.54 to 2.46"], "structure": {"cell_ang": [[0.0, 0.0, 4.535], [2.961, 0.299, -2.267], [0.559, 5.202, 0.0]], "atoms_ang": ["Hf 0.000 0.000 0.000", "S 1.954 1.491 0.000", "S 1.566 4.010 2.267"]}}, "gaps_there_on_HSE06's_mesh_eV": {"HSE06": 0.64, "r2SCAN+rVV10": 0.18}, "run_times": ["r²SCAN+rVV10 relaxation of the crystal, in VASP (3 atoms): 694 s on 16 vCPUs (Intel Xeon).", "r²SCAN+rVV10 relaxations along the path, in VASP, 4 runs (3 atoms): 628 to 1,477 s each on 16 vCPUs (AMD EPYC, Intel Xeon).", "r²SCAN+rVV10 single point at the peak, and a trial of moments, in VASP (3 atoms): 449 s on 16 vCPUs (AMD EPYC).", "HSE06 single point at the peak, in VASP (3 atoms): 602 s on 32 vCPUs (AMD EPYC).", "r²SCAN+rVV10 single point at the peak, in VASP (3 atoms): 36 s on 16 vCPUs (AMD EPYC).", "r²SCAN+rVV10 phonons and stiffness of the unstrained crystal, in VASP (24 atoms): 2,181 s on 32 vCPUs (AMD EPYC).", "r²SCAN+rVV10 phonons and stiffness of the strained crystal, in VASP, 4 runs (36 atoms): 1,864 to 2,584 s each on 32 vCPUs (AMD EPYC, Intel Xeon).", "rev-vdW-DF2 relaxation of the crystal, in VASP (3 atoms): 163 s on 16 vCPUs (AMD EPYC).", "rev-vdW-DF2 relaxations along the path, in VASP, 2 runs (3 atoms): 302 to 1,337 s each on 16 vCPUs (AMD EPYC, Intel Xeon).", "optB88-vdW relaxation of the crystal, in VASP (3 atoms): 194 s on 16 vCPUs (AMD EPYC).", "optB88-vdW relaxations along the path, in VASP, 2 runs (3 atoms): 1,139 to 1,560 s each on 16 vCPUs (AMD EPYC, Intel Xeon)."]}